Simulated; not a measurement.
{"formula": "RaSi6ON8", "space_group": "Imm2", "property": "band gap", "method": {"name": "HSE06, without phonons or spin–orbit coupling, but for the values that name the coupling", "program": "dft", "known_error": "In our tests on crystals other than halides to which it gave 4 to 6 eV, HSE06 missed 14 measured band gaps by 0.4 eV on average, nearly always too narrow, and 28 edges of absorption by as much, either way."}, "notes": ["The change that spin–orbit coupling makes to the gap is from HSE06 made self-consistent with it.", "Coordinates of k are in the reciprocal axes of the conventional cell.", "The remaining notes are on the crystal's structure and ground state.", "Nearly all the compounds of Ra from which the hull is built are copies of like elements' compounds, so a missing competing phase is likelier than usual."], "values": {"band_gap_eV": 5.69, "gap_type": "indirect", "valence_top_at": "zone-boundary point k = (0, 1, 0)", "conduction_bottom_at": "Γ", "least_direct_gap_eV": 5.91, "least_direct_gap_at": "zone-boundary point k = (0.5, 0, 0.5)", "band_gap_with_spin_orbit_eV": 5.69, "least_direct_gap_with_spin_orbit_eV": 5.91}, "structure": {"cell": {"a": 8.13, "b": 9.745, "c": 4.854}, "sites": [["Ra", "2a", 0, 0, 0], ["Si", "4d", 0, 0.3391, 0.4752], ["Si", "8e", 0.1955, 0.3406, 0.9791], ["O", "2b", 0, 0.5, 0.3944], ["N", "4c", 0.2305, 0, 0.4522], ["N", "4d", 0, 0.3122, 0.8241], ["N", "8e", 0.1747, 0.2774, 0.3175]], "relaxed_in": "r²SCAN", "starting_structure": "a guess, made by putting other elements into another crystal's structure, with its cell estimated from like compounds, by learned potentials and a fit to DFT's volumes"}, "ground_state": {"method": "r²SCAN", "program": "dft", "energy_above_hull_meV_per_atom": 0, "band_gap_eV": 4.91, "band_gap_with_spin_orbit_eV": 4.91, "magnetic_order": "none"}, "run_times": {"this_property": ["HSE06 single point with band energies (16 atoms, 32 k-points, bands at 3 k-points): 29 s on 16 vCPUs (Intel Xeon).", "HSE06 single point (16 atoms, 24 k-points): 8 s on 16 vCPUs (Intel Xeon).", "HSE06+SOC single point (16 atoms, 24 k-points): 4.1 min on 16 vCPUs (Intel Xeon).", "Together these used 76 vCPU-minutes."]}}